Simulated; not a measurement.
{"formula": "Ba5B4TeO14", "space_group": "P4/mnc", "property": "orbital make-up of the electronic states", "method": {"name": "r²SCAN, with Löwdin's projections of the states", "program": "our DFT code", "known_error": "In our tests on 61 crystals, our DFT code and VASP agreed within 0.05 eV on a centre and 1 point on a share nine times in ten, but another choice of orbitals often changes a share by 10 to 60% of itself, and typically moves a centre by 0.1 eV, or by 0.3 for an early metal's d and 0.7 for a metal's p."}, "notes": ["Our DFT code projects the states on free atoms' orbitals, made orthogonal by Löwdin's method, and our own script averages over energy, so counts and shares are approximate.", "A shell's centre is the mean energy of the middle 80% of its filled states, over all its element's atoms, and its marks are the means around their 10% and 90% points. Its count includes its share of the bonds, so a formally empty shell has one too.", "What a shell has below the lowest energy that is counted, as in the 2s bands of N, O and F, is left out, so its count can be short.", "Energies are from the valence-band top, and states are counted down to −12 eV, or −17 for Ba 5p and Te 5s. A shell may have gaps between its marks, so its centre is a mean and needn't be a level. Weight in a distant band can pull a mark far out, and the centre too.", "The shares of the highest filled and the lowest empty state are means over any states that are degenerate with them. Those within 0.3 eV can differ, since a flatter band nearby can outweigh that state.", "The rest of the states lies in shells that aren't named, such as most elements' outer s, or in no orbital, as between the atoms. Most metals' empty p shells aren't projected on, so their neighbours' counts and shares take in part of that weight.", "The empty d shell of Ba is projected on for the shares, and not for the counts.", "The d shell of Ba is wide enough to take in part of the neighbours' states, so its weight in the filled states can be too high.", "These states are calculated without spin–orbit coupling, which would split Ba 5p and Te 5p.", "The remaining notes are on the crystal's structure and ground state.", "The gap in r²SCAN is typically 20 to 30% too narrow, by our tests."], "structure": {"cell": {"a": 7.951, "c": 10.875}, "sites": [["Ba", "2a", 0, 0, 0], ["Ba", "8g", 0.1645, 0.6645, 0.25], ["B", "8h", 0.1494, 0.3721, 0], ["Te", "2b", 0, 0, 0.5], ["O", "4e", 0, 0, 0.3263], ["O", "8h", 0.2525, 0.5219, 0], ["O", "16i", 0.103, 0.3069, 0.1098]], "relaxed_in": "r²SCAN", "starting_structure": "a guess, made by putting other elements into another crystal's structure, and relaxing or resizing it with learned potentials"}, "values": {"filled_shells": {"Ba 5p": {"electrons_per_atom": 5.9, "centre_eV": -10.36, "lower_mark_eV": -10.8, "upper_mark_eV": -9.0}, "B 2p": {"electrons_per_atom": 1.1, "centre_eV": -4.03, "lower_mark_eV": -7.3, "upper_mark_eV": -2.4}, "Te 5s": {"electrons_per_atom": 0.7, "centre_eV": -9.85, "lower_mark_eV": -10.6, "upper_mark_eV": -6.3}, "Te 5p": {"electrons_per_atom": 1.3, "centre_eV": -5.91, "lower_mark_eV": -7.2, "upper_mark_eV": -2.9}, "O 2p": {"electrons_per_atom": 5.1, "centre_eV": -2.32, "lower_mark_eV": -5.7, "upper_mark_eV": -0.4}}, "shares_within_0.3_eV_of_the_valence_band_top_percent": {"O 2p": 95, "Ba 5d": 3, "the rest": 2}, "shares_within_0.3_eV_of_the_conduction_band_bottom_percent": {"O 2p": 40, "Te 5s": 28, "Ba 5d": 7, "B 2p": 5, "the rest": 20}, "shares_of_the_highest_filled_state_percent": {"O 2p": 98, "Ba 5d": 1, "the rest": 2}, "shares_of_the_lowest_empty_state_percent": {"O 2p": 36, "Te 5s": 25, "Ba 5d": 7, "B 2p": 5, "the rest": 27}}, "ground_state": {"method": "r²SCAN", "program": "our DFT code", "energy_above_hull_meV_per_atom": 0, "magnetic_order": "none"}, "notes_on_the_results": {"notes": ["The highest energy at which Ba 5p holds most of the states is −9.96 eV, with no empty range between that and the next filled states."]}, "run_times": {"this_property": ["Our DFT code, r²SCAN single point with density of states, 2 runs (48 atoms, 48 k-points, 245-point k-mesh for the density of states): 61 to 63 s each on 16 vCPUs (AMD EPYC).", "Of these, the runs added for the analysis of the shells (methods run: r²SCAN) used 16 vCPU-minutes.", "Of these, the runs added for the analysis of the band edges (methods run: r²SCAN) used 17 vCPU-minutes.", "A calculation may also rest on runs that weren't added for it."]}}